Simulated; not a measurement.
{"material": "I4₁/a NbO₂(100) on P6₃/m Si₃N₄(11-20)", "family": "junctions of semiconductors and insulators", "design": {"substrate": "Si3N4", "film": "NbO2", "fit": 1}, "method": "One abrupt interface between two stoichiometric slabs in vacuum, at 0 K, with the film strained to the substrate. Indices are on the axes of each space group's standard setting. Each crystal was relaxed beforehand in r²SCAN+rVV10 in VASP. The learned potential PET-MAD ranked its faces and endings, and with D3 chose the arrangement, and but for magnetic metals and some other magnets set the film's thinning and inner displacements and each slab's far face, which DFT holds as they are. r²SCAN+rVV10 in our DFT code (PAW, 480 eV, dipole correction) relaxed up to 6 Å on each side of the interface, and the same atoms of each slab alone, for up to three pairs of endings. The values are those of the pair with the highest work of separation less the cost of its two cuts, which is the potential's less what the bare slabs gain in DFT. Band edges are those of the unstrained bulk crystals in HSE06, plus any spin–orbit shift from r²SCAN in VASP, lined up by the atoms' potentials in each slab's middle, and followed to the interface along any field there.", "check_against_measurements": {"summary": "The valence offsets were compared with published measurements on 103 pairs, whatever face was measured, and the conduction offsets on 40, many of them derived from measured gaps. They were 0.91 and 0.93 eV off (root mean square). Half of the valence offsets were within 0.38 eV, but 19 missed by over 1 eV, and the worst by 3.9 eV. Sorted afterwards, those with a face that is said to be made neutral by a partly filled plane, or with a warning of a field, did no better than predicting no change, and those with a gap of over 6 eV were about 1.2 eV off. The work and the dipole are unchecked. About a fifth of the library was added after this comparison: most of its magnets, ordered alloys and semimetals, every crystal of over 24 atoms, and those with Pr, Nd or a noble gas.", "properties": {"valence offset": {"bar": "missed, with a mean error in a change of 0.92 eV, against a bar of 0.35 and 1.76 for predicting no change", "least_change_taken_as_resolved": "0.95 eV"}, "conduction offset": {"bar": "missed, with a mean error in a change of 0.70 eV, against a bar of 0.35 and 1.42 for predicting no change", "least_change_taken_as_resolved": "0.95 eV"}}}, "known_limit": "Our DFT code often warns that a k-mesh, which is shifted off Γ, lacks the crystal's symmetry. For 107 bulk crystals with that warning, the HSE06 gaps were within 0.1 eV of VASP's. Its effect on the slabs is untested.", "warnings": ["Only those faces of NbO₂ that have small cells were tried, so it may have one of lower energy.", "Nothing tests how far the two crystals would react in time, or whether this interface could be grown. Other faces, endings or oxygen contents can give very different values."], "caution": "Some of these results are doubtful; see the notes after them.", "substrate": {"formula": "Si3N4", "space_group": "P6_3/m", "lattice_lengths_A": [7.597, 7.597, 2.903], "face": "(11-20)", "cells_in_the_ending": 1, "outer_planes_before_relaxing": "N, Si₂N at 1.0 Å, N at 1.4 Å, SiN₂ at 2.4 Å (the cut goes through a plane of Si₂N₂, and leaves it partly filled, with N)", "on_the_relaxed_bare_face": "each element's outermost atom lies at a depth of 0.0 Å for N and 0.6 Å for Si", "hse06_gap_eV": 5.79, "r2scan_rvv10_gap_without_spin_orbit_coupling_eV": 4.97, "spin_orbit_coupling_included": false, "bare_ionisation_energy_eV": 10.05, "bare_electron_affinity_eV": 4.26}, "film": {"formula": "NbO2", "space_group": "I4_1/a", "lattice_lengths_A": [13.685, 13.685, 5.986], "face": "(100)", "cells_in_the_ending": 1, "outer_planes_before_relaxing": "O₄, Nb₈O₈ at 1.5 Å, O₄ at 3.0 Å", "on_the_relaxed_bare_face": "each element's outermost atom lies at a depth of 0.0 Å for O and 1.1 Å for Nb", "note": "The lattice lengths are the unstrained crystal's, and the bare levels the strained film's.", "hse06_gap_eV": 1.52, "r2scan_rvv10_gap_without_spin_orbit_coupling_eV": 0.72, "spin_orbit_coupling_included": true, "bare_ionisation_energy_eV": 5.2, "bare_electron_affinity_eV": 3.69}, "fit": "1 cell of NbO₂(100) on 2 of Si₃N₄(11-20), with [001] along [0001], in 76.4 Å² and 332 atoms; the film is strained by −3.0% and −3.9% in the plane and +2.3% along its normal", "values": {"valence_offset_eV": 3.31, "conduction_offset_eV": -0.96, "work_of_separation_J_per_m2": 2.64, "shortest_distance_across_A": 1.59, "interface_dipole_eV": -1.54, "alignment": "straddling (type I), with the lower conduction edge in NbO₂ and the higher valence edge in NbO₂"}, "standard_errors": {"work_of_separation_J_per_m2": 0.1, "valence_offset_eV": 0.06, "conduction_offset_eV": 0.06, "interface_dipole_eV": 0.23}, "definitions": {"valence_offset_eV": "The film's valence edge less the substrate's.", "conduction_offset_eV": "The film's conduction edge less the substrate's.", "work_of_separation_J_per_m2": "The energy to part the interface into two relaxed slabs, with the film still strained.", "shortest_distance_across_A": "The shortest distance between an atom of the substrate and one of the film.", "interface_dipole_eV": "How far joining raises the film's levels against the substrate's, from where a common vacuum level puts them.", "standard_errors": "Rough allowances for tied endings, a field in a slab, charge in r²SCAN's bands or a semimetal's gap on the k-mesh. They aren't statistical, and leave out the method's own error."}, "search": ["the learned potential PET-MAD, with D3's dispersion, relaxed 64 placings of 4 pairs of endings, and has a work of separation of 2.89 J/m² for this one", "Si₃N₄ ends, before relaxing and in one cell of its face, in N, Si₂N at 1.0 Å, N at 1.4 Å, SiN₂ at 2.4 Å (the cut goes through a plane of Si₂N₂, and leaves it partly filled, with N)", "NbO₂ ends, before relaxing and in one cell of its face, in O₄, Nb₈O₈ at 1.5 Å, O₄ at 3.0 Å"], "other_endings": ["in the same DFT with NbO₂ ending in another arrangement of the same planes, which ranks 0.06 J/m² behind: valence offset +3.43 eV, conduction offset −0.84 eV, dipole −1.07 eV and work of separation 2.84 J/m², with a bare ionisation energy of 5.54 eV for NbO₂ and O–Si nearest across (its joined cell's furthest atom, of Si, moved 1.08 Å; less sure, for a field in a slab, next to no gap in the joined cell and states deep in a bare slab's gap)", "another pair of endings ties with the first, in this ranking or in the potential's alone, so its values could have come first"], "bonding": "shortest distance across 1.59 Å (O–Si, the film's atom first); contacts within 1.17 times their covalent radii and 0.7 Å of both atoms' shortest: O–Si 2.6 per nm² at 1.59–1.60 Å, Nb–N 5.2 per nm² at 2.15–2.42 Å, Nb–Si 1.3 per nm² at 2.94 Å", "structure": {"cell_A": [[5.805, 0.0, 0.0], [0.0, 13.159, 0.0], [0.0, 0.0, 61.44]], "symbols": "N Si N Si N Si N N Si N N Si N Si Si N Si N N Si N N Si N N Si N Si Si N Si N N Si N N Si N N Si N Si Si N Si N N Si N N Si N N Si N Si Si N Si N N Si N N Si N Si N Si N N Si N Si N Si N N Si N N Si N Si Si N Si N N Si N N Si N N Si N Si Si N Si N N Si N N Si N N Si N Si Si N Si N N Si N N Si N N Si N Si Si N Si N N Si N N Si N Si N Si N O O O O Nb Nb O O Nb Nb O O Nb Nb O O O O Nb Nb O O O O O O O O Nb Nb O O O O Nb Nb O O Nb Nb O O Nb Nb O O O O O O O O Nb Nb O O Nb Nb O O Nb Nb O O O O Nb Nb O O O O O O O O Nb Nb O O O O Nb Nb O O Nb Nb O O Nb Nb O O O O O O O O Nb Nb Nb Nb O O O O Nb Nb O O O O Nb Nb O O O O O O O O Nb Nb O O O O Nb Nb O O Nb Nb O O Nb Nb O O O O O O O O Nb Nb O O Nb Nb O O Nb Nb O O O O Nb Nb O O O O O O O O Nb Nb O O O O Nb Nb O O Nb Nb O O Nb Nb O O O O", "substrate_atoms": 140, "positions_from_the_learned_potential_A": [[2.18, 8.69, 6.85], [0.72, 8.3, 7.42], [0.72, 6.36, 7.71], [2.18, 5.62, 8.12], [0.72, 2.19, 8.15], [2.18, 2.52, 8.82], [2.17, 4.36, 9.18], [0.72, 8.64, 9.27], [0.73, 10.05, 10.12], [2.18, 10.93, 10.32], [2.18, 2.01, 10.58], [0.73, 7.56, 10.56], [2.18, 6.65, 10.69], [2.18, 4.88, 10.79], [0.72, 1.58, 11.37], [0.72, 12.98, 11.6], [2.18, 12.09, 11.67], [0.73, 4.54, 11.63], [0.73, 8.87, 11.85], [2.18, 9.28, 12.81], [2.18, 10.97, 13.01], [0.73, 2.19, 13.01], [0.73, 3.91, 13.22], [2.18, 4.41, 14.03], [2.18, 8.55, 14.38], [0.73, 1.15, 14.38], [2.18, 0.2, 14.41], [2.18, 11.64, 14.6], [0.73, 8.1, 15.21], [0.73, 6.38, 15.4], [2.18, 5.43, 15.43], [0.73, 11.19, 15.43], [0.73, 2.17, 15.78], [2.18, 2.67, 16.59], [2.18, 4.39, 16.8], [0.73, 8.77, 16.8], [0.73, 10.49, 17.02], [2.18, 10.99, 17.83], [2.18, 1.97, 18.17], [0.73, 7.73, 18.18], [2.18, 6.78, 18.21], [2.18, 5.06, 18.4], [0.73, 1.52, 19.01], [0.73, 12.96, 19.2], [2.18, 12.01, 19.23], [0.73, 4.61, 19.23], [0.73, 8.75, 19.58], [2.18, 9.25, 20.39], [2.17, 10.97, 20.62], [0.73, 2.16, 20.6], [0.73, 3.85, 20.77], [2.17, 4.24, 21.76], [2.16, 8.66, 21.99], [0.73, 1.05, 21.92], [2.18, 0.16, 22.01], [2.16, 11.58, 22.24], [0.73, 8.29, 22.86], [0.73, 6.51, 22.84], [2.17, 5.62, 23.0], [0.73, 11.22, 23.17], [0.73, 2.19, 23.27], [2.18, 3.08, 23.37], [2.18, 4.47, 24.28], [0.73, 8.86, 24.48], [0.72, 10.59, 24.88], [2.28, 10.97, 25.61], [0.73, 7.66, 25.71], [2.19, 6.74, 25.56], [2.18, 5.04, 25.94], [0.73, 4.66, 26.72], [5.08, 8.69, 6.85], [3.63, 8.3, 7.42], [3.63, 6.36, 7.71], [5.08, 5.62, 8.12], [3.63, 2.19, 8.15], [5.08, 2.52, 8.82], [5.08, 4.36, 9.18], [3.63, 8.64, 9.27], [3.63, 10.05, 10.12], [5.08, 10.93, 10.32], [5.08, 2.01, 10.58], [3.63, 7.56, 10.56], [5.08, 6.65, 10.69], [5.08, 4.88, 10.79], [3.63, 1.58, 11.37], [3.63, 12.98, 11.6], [5.08, 12.09, 11.67], [3.63, 4.54, 11.63], [3.63, 8.87, 11.85], [5.08, 9.28, 12.81], [5.08, 10.97, 13.01], [3.63, 2.19, 13.01], [3.63, 3.91, 13.22], [5.08, 4.41, 14.03], [5.08, 8.55, 14.38], [3.63, 1.15, 14.38], [5.08, 0.2, 14.41], [5.08, 11.64, 14.6], [3.63, 8.1, 15.21], [3.63, 6.38, 15.4], [5.08, 5.43, 15.43], [3.63, 11.19, 15.43], [3.63, 2.17, 15.78], [5.08, 2.67, 16.59], [5.08, 4.39, 16.8], [3.63, 8.77, 16.8], [3.63, 10.49, 17.02], [5.08, 10.99, 17.83], [5.08, 1.97, 18.17], [3.63, 7.73, 18.18], [5.08, 6.78, 18.21], [5.08, 5.06, 18.4], [3.63, 1.52, 19.01], [3.63, 12.96, 19.2], [5.08, 12.01, 19.23], [3.63, 4.61, 19.23], [3.63, 8.75, 19.58], [5.08, 9.25, 20.39], [5.09, 10.97, 20.62], [3.63, 2.16, 20.6], [3.63, 3.85, 20.77], [5.08, 4.24, 21.76], [5.09, 8.66, 21.99], [3.63, 1.04, 21.92], [5.09, 0.16, 22.01], [5.1, 11.58, 22.24], [3.63, 8.23, 22.76], [3.63, 6.47, 22.79], [5.09, 5.62, 22.99], [3.63, 11.21, 23.06], [3.63, 2.19, 23.27], [5.08, 3.08, 23.37], [5.09, 4.47, 24.27], [3.63, 8.81, 24.34], [3.63, 10.52, 24.64], [4.97, 10.96, 25.61], [3.63, 7.67, 25.58], [5.08, 6.74, 25.56], [5.1, 5.04, 25.92], [3.64, 4.63, 26.69], [0.74, 4.78, 54.59], [0.71, 11.35, 54.59], [3.59, 4.79, 54.57], [3.65, 11.37, 54.57], [0.7, 8.16, 52.87], [0.75, 1.58, 52.87], [5.04, 9.53, 53.16], [2.23, 2.94, 53.15], [2.14, 4.97, 53.3], [5.1, 11.55, 53.3], [2.2, 0.36, 53.61], [5.05, 6.95, 53.63], [5.07, 4.93, 53.43], [2.17, 11.5, 53.41], [5.06, 0.38, 53.59], [2.2, 6.96, 53.57], [2.22, 9.5, 53.15], [5.04, 2.92, 53.17], [3.61, 1.55, 52.74], [3.66, 8.13, 52.73], [3.64, 5.05, 51.88], [3.61, 11.62, 51.88], [0.69, 4.97, 51.88], [0.75, 11.56, 51.88], [0.71, 7.99, 51.04], [0.74, 1.41, 51.04], [3.64, 7.95, 50.93], [3.62, 1.37, 50.93], [3.48, 11.4, 49.88], [3.78, 4.83, 49.88], [4.98, 3.27, 49.86], [2.26, 9.85, 49.87], [2.19, 12.87, 49.62], [5.07, 6.29, 49.62], [2.01, 7.98, 49.43], [5.24, 1.4, 49.43], [5.09, 12.66, 49.71], [2.16, 6.07, 49.71], [5.22, 8.22, 49.42], [2.04, 1.64, 49.42], [2.21, 3.51, 49.91], [5.05, 10.09, 49.91], [0.59, 4.75, 49.59], [0.86, 11.34, 49.6], [3.62, 8.09, 48.08], [3.64, 1.51, 48.07], [0.71, 8.08, 47.95], [0.74, 1.5, 47.94], [3.64, 11.34, 47.77], [3.61, 4.77, 47.77], [0.73, 11.33, 47.64], [0.71, 4.74, 47.64], [3.77, 1.48, 46.11], [3.48, 8.05, 46.11], [2.13, 2.75, 46.06], [5.12, 9.33, 46.06], [4.92, 11.21, 46.24], [2.34, 4.63, 46.24], [5.11, 6.75, 46.07], [2.15, 0.17, 46.07], [2.34, 11.45, 46.24], [4.91, 4.86, 46.24], [2.08, 6.56, 46.1], [5.15, 13.14, 46.09], [5.2, 2.96, 46.06], [2.07, 9.54, 46.07], [0.85, 8.04, 45.79], [0.6, 1.45, 45.79], [0.72, 11.36, 44.8], [0.73, 4.77, 44.8], [3.66, 11.33, 44.62], [3.59, 4.76, 44.62], [3.59, 1.51, 44.09], [3.66, 8.09, 44.09], [0.73, 1.48, 43.92], [0.72, 8.06, 43.92], [0.6, 4.81, 42.93], [0.85, 11.39, 42.93], [2.05, 9.88, 42.65], [5.19, 3.3, 42.65], [5.16, 6.28, 42.62], [2.12, 12.86, 42.63], [4.9, 1.4, 42.47], [2.35, 7.98, 42.48], [2.15, 6.09, 42.64], [5.1, 12.67, 42.65], [2.33, 1.63, 42.47], [4.92, 8.21, 42.47], [5.13, 10.09, 42.66], [2.14, 3.51, 42.66], [3.48, 11.35, 42.61], [3.77, 4.79, 42.61], [0.72, 1.51, 41.08], [0.73, 8.09, 41.08], [3.61, 1.5, 40.95], [3.64, 8.07, 40.95], [0.74, 4.76, 40.77], [0.71, 11.35, 40.77], [3.64, 4.75, 40.64], [3.62, 11.32, 40.64], [0.87, 8.06, 39.11], [0.58, 1.47, 39.11], [2.02, 4.63, 39.24], [5.24, 11.21, 39.24], [5.03, 9.33, 39.06], [2.22, 2.75, 39.06], [2.2, 0.17, 39.07], [5.06, 6.75, 39.07], [5.25, 4.87, 39.24], [2.01, 11.44, 39.24], [4.99, 13.14, 39.1], [2.25, 6.56, 39.09], [2.29, 9.54, 39.06], [4.98, 2.96, 39.07], [3.75, 1.46, 38.79], [3.51, 8.03, 38.79], [3.63, 4.78, 37.8], [3.63, 11.35, 37.8], [0.76, 4.75, 37.63], [0.69, 11.33, 37.62], [0.69, 8.09, 37.1], [0.76, 1.51, 37.1], [3.63, 8.06, 36.92], [3.63, 1.48, 36.92], [3.51, 11.39, 35.93], [3.75, 4.81, 35.93], [4.95, 3.3, 35.66], [2.29, 9.88, 35.65], [2.26, 12.86, 35.63], [5.02, 6.28, 35.63], [2.0, 7.97, 35.48], [5.25, 1.4, 35.48], [5.05, 12.67, 35.65], [2.19, 6.09, 35.65], [5.24, 8.21, 35.48], [2.02, 1.63, 35.48], [2.23, 3.51, 35.66], [5.04, 10.09, 35.66], [0.58, 4.77, 35.61], [0.87, 11.37, 35.61], [3.62, 8.09, 34.08], [3.64, 1.51, 34.08], [0.71, 8.08, 33.95], [0.74, 1.5, 33.95], [3.64, 11.34, 33.77], [3.61, 4.77, 33.77], [0.73, 11.33, 33.64], [0.71, 4.74, 33.65], [3.78, 1.48, 32.12], [3.44, 8.09, 32.17], [2.14, 2.72, 31.83], [5.13, 9.3, 32.13], [4.9, 11.18, 32.22], [2.32, 4.6, 32.27], [5.04, 6.74, 32.0], [2.18, 0.17, 32.07], [2.38, 11.42, 32.21], [4.92, 4.83, 32.25], [2.14, 6.55, 32.1], [5.14, 13.13, 32.17], [5.2, 2.95, 31.83], [1.99, 9.53, 32.11], [0.83, 7.99, 31.87], [0.6, 1.41, 31.85], [0.72, 11.39, 30.72], [0.75, 4.87, 30.79], [3.65, 11.35, 30.71], [3.55, 4.82, 30.69], [3.66, 1.25, 29.91], [3.65, 8.31, 30.19], [0.73, 0.82, 29.8], [0.71, 8.32, 29.96], [0.62, 4.84, 28.88], [0.76, 11.61, 28.91], [2.12, 10.24, 28.43], [5.15, 3.27, 28.88], [5.14, 6.39, 28.66], [2.29, 12.58, 28.07], [5.1, 1.39, 28.34], [2.31, 8.18, 28.63], [2.22, 6.25, 28.66], [5.0, 12.56, 28.0], [2.25, 1.56, 28.56], [4.9, 8.33, 28.64], [5.14, 10.29, 28.42], [2.19, 3.42, 28.85], [3.59, 11.19, 27.34], [3.82, 4.82, 28.77], [0.79, 1.61, 27.24], [0.72, 8.29, 27.21], [3.6, 1.58, 27.21], [3.61, 8.55, 26.99]], "relaxed_positions_A": [[2.18, 8.69, 6.85], [0.72, 8.3, 7.42], [0.72, 6.36, 7.71], [2.18, 5.62, 8.12], [0.72, 2.19, 8.15], [2.18, 2.52, 8.82], [2.17, 4.36, 9.18], [0.72, 8.64, 9.27], [0.73, 10.05, 10.12], [2.18, 10.93, 10.32], [2.18, 2.01, 10.58], [0.73, 7.56, 10.56], [2.18, 6.65, 10.69], [2.18, 4.88, 10.79], [0.72, 1.58, 11.37], [0.72, 12.98, 11.6], [2.18, 12.09, 11.67], [0.73, 4.54, 11.63], [0.73, 8.87, 11.85], [2.18, 9.28, 12.81], [2.18, 10.97, 13.01], [0.73, 2.19, 13.01], [0.73, 3.91, 13.22], [2.18, 4.41, 14.03], [2.18, 8.55, 14.38], [0.73, 1.15, 14.38], [2.18, 0.2, 14.41], [2.18, 11.64, 14.6], [0.73, 8.1, 15.21], [0.73, 6.38, 15.4], [2.18, 5.43, 15.43], [0.73, 11.19, 15.43], [0.73, 2.17, 15.78], [2.18, 2.67, 16.59], [2.18, 4.39, 16.8], [0.73, 8.77, 16.8], [0.73, 10.49, 17.02], [2.18, 10.99, 17.83], [2.18, 1.97, 18.17], [0.73, 7.73, 18.18], [2.18, 6.78, 18.21], [2.18, 5.06, 18.4], [0.73, 1.52, 19.01], [0.73, 12.96, 19.2], [2.18, 12.01, 19.23], [0.73, 4.61, 19.23], [0.73, 8.75, 19.58], [2.18, 9.25, 20.39], [2.17, 10.97, 20.61], [0.69, 2.16, 20.58], [0.74, 3.85, 20.8], [2.18, 4.14, 21.72], [2.17, 8.66, 21.99], [0.72, 1.06, 21.92], [2.18, 0.16, 21.98], [2.16, 11.58, 22.26], [0.72, 8.31, 22.88], [0.73, 6.54, 22.93], [2.17, 5.95, 23.66], [0.73, 11.21, 23.16], [0.73, 2.22, 23.23], [2.18, 3.18, 23.27], [2.18, 4.41, 24.36], [0.73, 8.87, 24.48], [0.73, 10.61, 24.94], [2.27, 10.98, 25.66], [0.71, 7.68, 25.71], [2.18, 6.67, 25.35], [2.18, 4.91, 26.04], [0.72, 4.67, 26.78], [5.08, 8.69, 6.85], [3.63, 8.3, 7.42], [3.63, 6.36, 7.71], [5.08, 5.62, 8.12], [3.63, 2.19, 8.15], [5.08, 2.52, 8.82], [5.08, 4.36, 9.18], [3.63, 8.64, 9.27], [3.63, 10.05, 10.12], [5.08, 10.93, 10.32], [5.08, 2.01, 10.58], [3.63, 7.56, 10.56], [5.08, 6.65, 10.69], [5.08, 4.88, 10.79], [3.63, 1.58, 11.37], [3.63, 12.98, 11.6], [5.08, 12.09, 11.67], [3.63, 4.54, 11.63], [3.63, 8.87, 11.85], [5.08, 9.28, 12.81], [5.08, 10.97, 13.01], [3.63, 2.19, 13.01], [3.63, 3.91, 13.22], [5.08, 4.41, 14.03], [5.08, 8.55, 14.38], [3.63, 1.15, 14.38], [5.08, 0.2, 14.41], [5.08, 11.64, 14.6], [3.63, 8.1, 15.21], [3.63, 6.38, 15.4], [5.08, 5.43, 15.43], [3.63, 11.19, 15.43], [3.63, 2.17, 15.78], [5.08, 2.67, 16.59], [5.08, 4.39, 16.8], [3.63, 8.77, 16.8], [3.63, 10.49, 17.02], [5.08, 10.99, 17.83], [5.08, 1.97, 18.17], [3.63, 7.73, 18.18], [5.08, 6.78, 18.21], [5.08, 5.06, 18.4], [3.63, 1.52, 19.01], [3.63, 12.96, 19.2], [5.08, 12.01, 19.23], [3.63, 4.61, 19.23], [3.63, 8.75, 19.58], [5.08, 9.25, 20.39], [5.09, 10.97, 20.61], [3.66, 2.15, 20.58], [3.61, 3.85, 20.8], [5.08, 4.27, 21.76], [5.09, 8.65, 21.98], [3.63, 1.06, 21.92], [5.08, 0.16, 22.0], [5.1, 11.58, 22.26], [3.63, 8.26, 22.79], [3.62, 6.51, 22.91], [5.08, 5.64, 23.07], [3.63, 11.2, 23.07], [3.62, 2.22, 23.23], [5.08, 3.08, 23.38], [5.09, 4.45, 24.3], [3.63, 8.83, 24.37], [3.63, 10.56, 24.73], [5.0, 10.98, 25.64], [3.67, 7.65, 25.57], [5.1, 6.72, 25.5], [5.1, 5.02, 25.97], [3.66, 4.65, 26.76], [0.73, 4.9, 54.71], [0.7, 11.48, 54.7], [3.58, 4.92, 54.68], [3.65, 11.5, 54.68], [0.69, 8.28, 52.98], [0.74, 1.71, 52.98], [5.03, 9.65, 53.27], [2.22, 3.07, 53.26], [2.13, 5.1, 53.41], [5.09, 11.68, 53.42], [2.2, 0.49, 53.73], [5.04, 7.07, 53.74], [5.06, 5.05, 53.54], [2.16, 11.63, 53.52], [5.05, 0.51, 53.7], [2.2, 7.09, 53.68], [2.22, 9.62, 53.26], [5.03, 3.05, 53.28], [3.61, 1.68, 52.85], [3.65, 8.26, 52.85], [3.64, 5.17, 51.99], [3.6, 11.75, 51.99], [0.68, 5.1, 52.0], [0.74, 11.69, 51.99], [0.7, 8.11, 51.15], [0.73, 1.54, 51.15], [3.63, 8.08, 51.04], [3.61, 1.5, 51.04], [3.47, 11.53, 49.99], [3.77, 4.95, 49.99], [4.97, 3.4, 49.97], [2.25, 9.98, 49.98], [2.19, 13.0, 49.73], [5.07, 6.42, 49.73], [2.01, 8.1, 49.54], [5.24, 1.53, 49.54], [5.08, 12.79, 49.82], [2.15, 6.2, 49.82], [5.21, 8.34, 49.53], [2.03, 1.77, 49.53], [2.2, 3.64, 50.02], [5.04, 10.21, 50.02], [0.59, 4.88, 49.71], [0.85, 11.47, 49.71], [3.61, 8.21, 48.19], [3.63, 1.64, 48.18], [0.7, 8.21, 48.06], [0.73, 1.62, 48.05], [3.64, 11.47, 47.88], [3.61, 4.9, 47.88], [0.73, 11.46, 47.75], [0.71, 4.87, 47.75], [3.77, 1.61, 46.22], [3.47, 8.18, 46.22], [2.12, 2.88, 46.17], [5.11, 9.46, 46.17], [4.91, 11.34, 46.35], [2.33, 4.76, 46.35], [5.1, 6.88, 46.18], [2.15, 0.3, 46.18], [2.34, 11.57, 46.35], [4.9, 4.99, 46.35], [2.08, 6.68, 46.21], [5.15, 13.27, 46.2], [5.19, 3.09, 46.17], [2.07, 9.66, 46.18], [0.84, 8.16, 45.9], [0.6, 1.58, 45.9], [0.72, 11.49, 44.91], [0.72, 4.9, 44.91], [3.65, 11.46, 44.73], [3.59, 4.88, 44.73], [3.59, 1.64, 44.21], [3.66, 8.21, 44.2], [0.72, 1.61, 44.03], [0.72, 8.19, 44.03], [0.6, 4.93, 43.04], [0.84, 11.52, 43.04], [2.04, 10.01, 42.77], [5.18, 3.43, 42.76], [5.16, 6.41, 42.74], [2.11, 12.98, 42.74], [4.9, 1.52, 42.59], [2.34, 8.11, 42.59], [2.15, 6.22, 42.76], [5.09, 12.79, 42.76], [2.33, 1.76, 42.58], [4.91, 8.34, 42.58], [5.12, 10.22, 42.77], [2.13, 3.64, 42.77], [3.48, 11.47, 42.72], [3.77, 4.91, 42.72], [0.71, 1.63, 41.19], [0.73, 8.22, 41.19], [3.6, 1.63, 41.06], [3.64, 8.2, 41.06], [0.73, 4.89, 40.88], [0.7, 11.48, 40.88], [3.63, 4.88, 40.75], [3.61, 11.45, 40.75], [0.86, 8.19, 39.22], [0.57, 1.6, 39.22], [2.01, 4.76, 39.35], [5.23, 11.34, 39.35], [5.03, 9.46, 39.17], [2.21, 2.88, 39.18], [2.2, 0.3, 39.18], [5.05, 6.88, 39.18], [5.24, 4.99, 39.35], [2.0, 11.57, 39.35], [4.98, 13.26, 39.21], [2.25, 6.69, 39.2], [2.29, 9.66, 39.17], [4.97, 3.08, 39.18], [3.74, 1.59, 38.9], [3.5, 8.16, 38.9], [3.62, 4.91, 37.91], [3.62, 11.48, 37.91], [0.75, 4.88, 37.74], [0.68, 11.46, 37.74], [0.68, 8.22, 37.21], [0.75, 1.64, 37.21], [3.62, 8.19, 37.03], [3.62, 1.61, 37.03], [3.5, 11.51, 36.04], [3.74, 4.94, 36.04], [4.94, 3.43, 35.77], [2.28, 10.01, 35.76], [2.25, 12.99, 35.74], [5.01, 6.41, 35.74], [1.99, 8.1, 35.59], [5.25, 1.53, 35.59], [5.05, 12.8, 35.76], [2.19, 6.22, 35.76], [5.23, 8.34, 35.59], [2.01, 1.76, 35.59], [2.22, 3.64, 35.77], [5.03, 10.22, 35.77], [0.57, 4.89, 35.72], [0.87, 11.49, 35.72], [3.61, 8.21, 34.19], [3.63, 1.64, 34.19], [0.7, 8.21, 34.06], [0.73, 1.62, 34.06], [3.64, 11.47, 33.88], [3.61, 4.9, 33.88], [0.73, 11.46, 33.76], [0.71, 4.87, 33.76], [3.76, 1.6, 32.25], [3.46, 8.21, 32.28], [2.12, 2.86, 32.0], [5.12, 9.43, 32.23], [4.89, 11.31, 32.32], [2.31, 4.75, 32.36], [5.04, 6.87, 32.17], [2.18, 0.3, 32.17], [2.37, 11.53, 32.32], [4.92, 4.96, 32.36], [2.12, 6.7, 32.29], [5.11, 13.26, 32.24], [5.2, 3.08, 31.94], [2.0, 9.64, 32.21], [0.82, 8.13, 31.95], [0.59, 1.54, 32.01], [0.71, 11.49, 30.84], [0.75, 5.04, 30.89], [3.63, 11.43, 30.78], [3.55, 5.01, 30.8], [3.67, 1.42, 30.04], [3.65, 8.38, 30.26], [0.73, 1.04, 29.94], [0.69, 8.35, 30.05], [0.63, 4.98, 28.99], [0.74, 11.77, 29.04], [1.96, 10.33, 28.46], [5.13, 3.41, 28.92], [5.09, 6.47, 28.6], [2.29, 12.66, 28.28], [5.14, 1.53, 28.44], [2.33, 8.34, 28.7], [2.21, 6.37, 28.66], [4.97, 12.65, 28.23], [2.28, 1.65, 28.69], [4.89, 8.45, 28.68], [5.28, 10.37, 28.38], [2.16, 3.53, 28.94], [3.6, 11.16, 27.61], [3.79, 4.96, 28.88], [0.81, 1.65, 27.35], [0.76, 8.27, 27.19], [3.61, 1.68, 27.34], [3.57, 8.33, 27.0]], "largest_force_eV_per_A": 0.041}, "notes_on_the_results": {"warnings": ["The slab of Si₃N₄ carries a field, by which its levels are put 0.13 eV lower at the interface than in its middle. The values are less sure for that.", "Alone, the slab of Si₃N₄ has states deep in its gap, as a face that isn't fully reconstructed does. Its bare levels, the dipole and the work may therefore be far from a real surface's, and so may the line-up where the crystals hardly bond.", "In the slab of NbO₂, the elements' potentials have shifted from the bulk's by amounts that differ by 0.45 eV, and their mean places its edges.", "Alone, the slab of NbO₂ has states deep in its gap, as a face that isn't fully reconstructed does. Its bare levels, the dipole and the work may therefore be far from a real surface's, and so may the line-up where the crystals hardly bond.", "The joined cell has next to no gap in r²SCAN, so the offsets depend on how the states there are filled."]}, "run_times": ["structure search with the learned potential PET-MAD and D3 (332 atoms): 2,102 s on 16 vCPUs (Intel Xeon).", "r²SCAN+rVV10 potentials and edges of a bulk crystal in our DFT code, 2 runs (14 to 48 atoms): 7 to 22 s each on 16 vCPUs (AMD EPYC).", "HSE06 band edges of a bulk crystal in our DFT code (14 atoms): 12 s on 16 vCPUs (AMD EPYC).", "HSE06 band edges of a bulk crystal in our DFT code (48 atoms): 22 s on 60 vCPUs (AMD EPYC).", "r²SCAN+rVV10 relaxation of a slab in our DFT code, 7 runs (140 to 332 atoms): 206 to 4,034 s each on 16 vCPUs (AMD EPYC, Intel Xeon).", "r²SCAN+rVV10 single point of a slab in our DFT code, 5 runs (140 to 332 atoms): 52 to 961 s each on 16 vCPUs (AMD EPYC, Intel Xeon)."]}